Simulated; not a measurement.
{"property": "how strain changes a point defect's energies", "host": "silicon", "formula": "Si", "defect": "B on a site of Si", "symbol": "B_Si", "method": "Plane-wave PAW DFT, in a supercell of 256 sites with one k-point away from Γ, Gaussian smearing of 0.01 eV and no symmetry, at 0 K and without vibrations, dispersion or spin–orbit coupling. Each charge starts from its own lowest site, structure and spin, which a search of many sites, rebonded shapes and random moves had found in r²SCAN and HSE06, without strain and with an older build. HSE06 relaxed the atoms to 0.005 eV/Å without strain, and to 0.01 at each strain of the series. DD-r²SCAN and r²SCAN each moved the atoms again, without strain. Each method has its own lattice and elastic constants, and its cutoff's middle is 390 eV in HSE06, 450 eV in DD-r²SCAN and 450 eV in r²SCAN. DD-r²SCAN is a dielectric-dependent global hybrid on r²SCAN, whose 8.5% of exact exchange is the inverse of r²SCAN's optical permittivity. G₀W₀ gives only the slope of the host's gap, on r²SCAN's orbitals and lattice and among 6×6×6 k-points, and warned that its gap or screening isn't converged. Each relaxed cell was searched for lower electronic states. A strained one starts from the unstrained structure and magnetic order, so another form may come lower under strain. Dipoles come from the stress less the perfect supercell's, averaged over the defect's own symmetry. Charged formation energies have Kumagai and Oba's correction, with r²SCAN's static permittivity and its slope in the strain. Their dipoles take the band edge's own slope, in place of the program's estimated offset.", "known_error": "Against measurements, and as a share of their mean size, HSE06 missed the volumes of 12 dopants in Si, Ge, GaAs and diamond by 20% on average, the pressure shifts of 16 levels in Si, Ge, GaAs and InP by 19%, and the traceless dipoles of 6 defects in Si and diamond by 26%, with every clear sign right. Most of those levels' shifts are largely the band's own. No other host was checked, and so no oxide or nitride.", "definitions": "Strain and stress are positive in tension. The conventional cell's a lies along x and its b in the plane of x and y, and tensors are listed as xx, yy, zz, yz, xz and xy. The elastic dipole is minus the formation energy's slope in the strain, with the atoms' chemical potentials fixed. The relaxation volume is that energy's slope in the pressure, where 1 Å³ is 6.24 meV/GPa. It's the crystal's change of volume at a fixed number of sites. An atom's listed neighbours are only its nearest, and may leave out bonds that are over about a tenth longer. A charged defect's values depend on where its electrons go, and have the Fermi level tied to the valence band's top unless they name the conduction band. Where a strain splits either edge, dipoles and slopes take its mean, while the series takes the highest valence state and the lowest conduction one. Under biaxial strain the crystal is a film on the named plane with a free face, and under uniaxial stress a bar along the named direction with free sides, both by linear elasticity.", "notes": [], "host_crystal": {"space_group": "Fd-3m", "a_b_c_Å": {"HSE06": [5.439, 5.439, 5.439], "DD-r²SCAN": [5.438, 5.438, 5.438], "r²SCAN": [5.444, 5.444, 5.444]}, "volume_per_atom_Å3": {"HSE06": 20.11, "DD-r²SCAN": 20.1, "r²SCAN": 20.17}, "bulk_modulus_GPa": {"HSE06": 98, "DD-r²SCAN": 99, "r²SCAN": 97}, "elastic_constants_in_HSE06_GPa": {"C11": 169, "C12": 63, "C44": 81}, "band_gap_eV": {"HSE06": 1.14, "DD-r²SCAN": 1.13, "r²SCAN": 0.77}, "gap_under_pressure_meV_per_GPa": {"HSE06": -17.8, "DD-r²SCAN": -17.0, "r²SCAN": -17.7, "G₀W₀": -15.4}, "dipole_to_add_per_unit_charge_for_the_conduction_band_in_HSE06_eV": [-1.7, -1.7, -1.7, 0.0, 0.0, 0.0]}, "states": [{"charge": -1, "net_spin_μB": 0, "structure_in_HSE06": {"point_group_within_0.04_Å": "-43m", "in_words": "One B has 4 Si at 2.08 Å, and lies on a site of Si, which in the perfect crystal has 4 neighbours at a mean 2.35 Å.", "nearest_atoms_Å": ["B 0.00 0.00 0.00", "Si 1.20 1.20 1.20", "Si 1.20 -1.20 -1.20", "Si -1.20 1.20 -1.20", "Si -1.20 -1.20 1.20"]}, "Bader_charges_and_volumes_in_HSE06": "B -1.37 e and 16.7 Å³", "elastic_dipole_eV": {"HSE06": [-11.2, -11.2, -11.2, 0.0, 0.0, 0.0], "DD-r²SCAN": [-11.1, -11.1, -11.1, 0.0, 0.0, 0.0], "r²SCAN": [-11.0, -11.0, -11.0, 0.0, 0.0, 0.0]}, "relaxation_volume_Å3": {"HSE06": -18.3, "DD-r²SCAN": -18.0, "r²SCAN": -18.2}, "relaxation_volume_with_the_Fermi_level_at_the_conduction_band_Å3": {"HSE06": -15.5, "DD-r²SCAN": -15.3, "r²SCAN": -15.3}, "slopes_of_the_formation_energy": {"meV_per_%_of_biaxial_strain": {"(0 0 1)": {"HSE06": 141, "DD-r²SCAN": 141, "r²SCAN": 139}}, "meV_per_%_of_strain_under_uniaxial_stress": {"[1 1 0]": {"HSE06": 66, "DD-r²SCAN": 66, "r²SCAN": 65}}}}], "agreement_of_the_methods": "Each of the defect's volumes and slopes has 3 methods. Of the 4 that aren't close to zero, they agree on every sign, and their range is a median 1% of the largest size.", "series_in_HSE06": {"hydrostatic_pressure": {"volume_change_%": [-1.5, 0.0, 1.5], "pressure_GPa": [1.52, 0.0, -1.42], "band_gap_eV": [1.109, 1.136, 1.162], "charge_-1": {"change_in_formation_energy_meV": [-172, 0, 164], "mean_distance_from_B_to_its_4_nearest_Si_Å": [2.066, 2.078, 2.09]}}, "biaxial_strain_on_(0 0 1)": {"strain_%": [-2.0, -1.0, 0.0, 1.0, 2.0], "stress_GPa": [-3.92, -1.9, 0.0, 1.8, 3.49], "volume_change_per_unit_strain": 1.26, "band_gap_eV": [0.89, 1.015, 1.136, 0.965, 0.799], "rise_of_the_valence_top_beyond_its_mean_slope_meV": [97, 46, 0, 86, 169], "what_spin–orbit_coupling_would_add_to_that_rise_meV": [0, 0, 0, -14, -16], "charge_-1": {"change_in_formation_energy_meV": [-386, -189, 0, 53, 105], "mean_distance_from_B_to_its_4_nearest_Si_Å": [2.057, 2.068, 2.078, 2.089, 2.1]}}, "uniaxial_stress_along_[1 1 0]": {"strain_%": [-1.0, 0.0, 1.0], "stress_GPa": [-1.76, 0.0, 1.7], "volume_change_per_unit_strain": 0.59, "band_gap_eV": [1.027, 1.136, 1.048], "rise_of_the_valence_top_beyond_its_mean_slope_meV": [74, 0, 40], "what_spin–orbit_coupling_would_add_to_that_rise_meV": [-13, 0, -5], "charge_-1": {"change_in_formation_energy_meV": [-140, 0, 26], "mean_distance_from_B_to_its_4_nearest_Si_Å": [2.073, 2.078, 2.083]}}}, "run_times": ["HSE06 relaxation and search for lower states of the perfect supercell, in the DFT code (256 atoms): 30 s on one H200.", "HSE06 relaxation and search for lower states, in the DFT code (256 atoms): 49 s on one H200.", "HSE06 relaxations and searches for lower states under strain of the perfect supercell, in the DFT code, 2 runs (256 atoms): 59 to 105 s each on one H100.", "HSE06 relaxations and searches for lower states under strain of the perfect supercell, in the DFT code (256 atoms): 61 s on one H200.", "HSE06 relaxations and searches for lower states under strain, in the DFT code (256 atoms): 212 s on one H200.", "DD-r²SCAN relaxation and search for lower states of the perfect supercell, in the DFT code (256 atoms): 47 s on one H200.", "DD-r²SCAN relaxation and search for lower states, in the DFT code (256 atoms): 64 s on one H200.", "r²SCAN relaxation and search for lower states of the perfect supercell, in the DFT code (256 atoms): 158 s on 16 vCPUs (AMD EPYC).", "r²SCAN relaxation and search for lower states, in the DFT code (256 atoms): 113 s on 16 vCPUs (AMD EPYC)."]}